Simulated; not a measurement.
{"material": "P4/nmm SnO(001) on P31c Si₃N₄(10-10)", "family": "junctions of semiconductors and insulators", "design": {"substrate": "Si3N4 P31c", "film": "SnO", "fit": 1}, "method": "One abrupt interface between two stoichiometric slabs in vacuum, at 0 K, with the film strained to the substrate. Indices are on the axes of each space group's standard setting. Each crystal was relaxed beforehand in r²SCAN+rVV10 in VASP. The learned potential PET-MAD ranked its faces and endings, and with D3 chose the arrangement, and but for magnetic metals and some other magnets set the film's thinning and inner displacements and each slab's far face, which DFT holds as they are. r²SCAN+rVV10 in our DFT code (PAW, 480 eV, dipole correction) relaxed up to 6 Å on each side of the interface, and the same atoms of each slab alone, for up to three pairs of endings. The values are those of the pair with the highest work of separation less the cost of its two cuts, which is the potential's less what the bare slabs gain in DFT. Band edges are those of the unstrained bulk crystals in HSE06, plus any spin–orbit shift from r²SCAN in VASP, lined up by the atoms' potentials in each slab's middle, and followed to the interface along any field there.", "check_against_measurements": {"summary": "The valence offsets were compared with published measurements on 103 pairs, whatever face was measured, and the conduction offsets on 40, many of them derived from measured gaps. They were 0.91 and 0.93 eV off (root mean square). Half of the valence offsets were within 0.38 eV, but 19 missed by over 1 eV, and the worst by 3.9 eV. Sorted afterwards, those with a face that is said to be made neutral by a partly filled plane, or with a warning of a field, did no better than predicting no change, and those with a gap of over 6 eV were about 1.2 eV off. The work and the dipole are unchecked. About a fifth of the library was added after this comparison: most of its magnets, ordered alloys and semimetals, every crystal of over 24 atoms, and those with Pr, Nd or a noble gas.", "properties": {"valence offset": {"bar": "missed, with a mean error in a change of 0.92 eV, against a bar of 0.35 and 1.76 for predicting no change", "least_change_taken_as_resolved": "0.95 eV"}, "conduction offset": {"bar": "missed, with a mean error in a change of 0.70 eV, against a bar of 0.35 and 1.42 for predicting no change", "least_change_taken_as_resolved": "0.95 eV"}}}, "warnings": ["Only those faces of Si₃N₄ that have small cells were tried, so it may have one of lower energy.", "Nothing tests how far the two crystals would react in time, or whether this interface could be grown. Other faces, endings or oxygen contents can give very different values."], "caution": "Some of these results are doubtful; see the notes after them.", "substrate": {"formula": "Si3N4", "space_group": "P31c", "lattice_lengths_A": [7.744, 7.744, 5.614], "face": "(10-10)", "cells_in_the_ending": 1, "outer_planes_before_relaxing": "Si, SiN at 0.7 Å, N₄ at 1.2 Å, Si at 1.7 Å (the cut goes through a plane of Si₂, and leaves it partly filled, with Si)", "on_the_relaxed_bare_face": "each element's outermost atom lies at a depth of 0.0 Å for Si and 0.1 Å for N", "hse06_gap_eV": 6.14, "r2scan_rvv10_gap_without_spin_orbit_coupling_eV": 5.31, "spin_orbit_coupling_included": false, "bare_ionisation_energy_eV": 6.66, "bare_electron_affinity_eV": 0.52}, "film": {"formula": "SnO", "space_group": "P4/nmm", "lattice_lengths_A": [3.797, 3.797, 4.771], "face": "(001)", "cells_in_the_ending": 1, "outer_planes_before_relaxing": "Sn, O₂ at 1.2 Å, Sn at 2.3 Å", "on_the_relaxed_bare_face": "each element's outermost atom lies at a depth of 0.0 Å for Sn and 1.1 Å for O", "note": "The lattice lengths are the unstrained crystal's, and the bare levels the strained film's.", "hse06_gap_eV": 0.24, "r2scan_rvv10_gap_without_spin_orbit_coupling_eV": -0.01, "spin_orbit_coupling_included": true, "bare_ionisation_energy_eV": 4.36, "bare_electron_affinity_eV": 4.11}, "fit": "6 cells of SnO(001) on 2 of Si₃N₄(10-10), with [100] along [1-210], in 86.9 Å² and 288 atoms; the film is strained by +2.0% and −1.4% in the plane and +0.4% along its normal", "values": {"valence_offset_eV": 1.81, "conduction_offset_eV": -4.09, "work_of_separation_J_per_m2": 0.95, "shortest_distance_across_A": 2.08, "interface_dipole_eV": -0.5, "alignment": "straddling (type I), with the lower conduction edge in SnO and the higher valence edge in SnO"}, "standard_errors": {}, "definitions": {"valence_offset_eV": "The film's valence edge less the substrate's.", "conduction_offset_eV": "The film's conduction edge less the substrate's.", "work_of_separation_J_per_m2": "The energy to part the interface into two relaxed slabs, with the film still strained.", "shortest_distance_across_A": "The shortest distance between an atom of the substrate and one of the film.", "interface_dipole_eV": "How far joining raises the film's levels against the substrate's, from where a common vacuum level puts them."}, "search": ["the learned potential PET-MAD, with D3's dispersion, relaxed 32 placings of 2 pairs of endings, and has a work of separation of 0.98 J/m² for this one", "Si₃N₄ ends, before relaxing and in one cell of its face, in Si, SiN at 0.7 Å, N₄ at 1.2 Å, Si at 1.7 Å (the cut goes through a plane of Si₂, and leaves it partly filled, with Si)", "SnO ends, before relaxing and in one cell of its face, in Sn, O₂ at 1.2 Å, Sn at 2.3 Å"], "other_endings": ["in the same DFT with Si₃N₄ ending in N₂, Si₂N at 0.5 Å, Si at 1.1 Å, Si at 1.7 Å (the cut goes through a plane of N₄, and leaves it partly filled, with N₂), which ranks 0.37 J/m² behind: valence offset +2.22 eV, conduction offset −3.68 eV, dipole −1.86 eV and work of separation 0.81 J/m², with a bare ionisation energy of 8.44 eV for Si₃N₄ and Sn–N nearest across (its joined cell's furthest atom, of Sn, moved 1.46 Å; less sure, for a rearranged joined cell, a rearranged bare slab and the start of a reaction or of mixing)"], "bonding": "shortest distance across 2.08 Å (Sn–N, the film's atom first); contacts within 1.17 times their covalent radii and 0.7 Å of both atoms' shortest: Sn–N 2.3 per nm² at 2.08–2.12 Å, Sn–Si 3.5 per nm² at 2.55–2.75 Å", "structure": {"cell_A": [[0.0, 7.744, 0.0], [-11.227, 0.0, 0.0], [0.0, 0.0, 57.6]], "symbols": "Si Si N N N N N Si Si Si Si N N N N N N Si Si Si Si N N N N N Si Si Si Si N N N N N Si Si Si Si N N N N N N Si Si Si Si N N N N N Si Si Si Si N N N N N Si Si Si Si N N N N N N Si Si Si Si N N N N N Si Si Si Si N N N N N Si Si Si Si N N N N N N Si Si Si Si N N N N N Si Si Si Si N N N N N Si Si Si Si N N N N N N Si Si Si Si N N N N N Si Si Si Si N N N N N Si Si Si Si N N N N N N Si Si Si Si N N N N N Si Si Sn O O Sn Sn O O Sn Sn O O Sn Sn O O Sn Sn O O Sn Sn O O Sn Sn O O Sn Sn O O Sn Sn O O Sn Sn O O Sn Sn O O Sn Sn O O Sn Sn O O Sn Sn O O Sn Sn O O Sn Sn O O Sn Sn O O Sn Sn O O Sn Sn O O Sn Sn O O Sn Sn O O Sn Sn O O Sn Sn O O Sn Sn O O Sn Sn O O Sn Sn O O Sn Sn O O Sn Sn O O Sn Sn O O Sn Sn O O Sn", "substrate_atoms": 168, "positions_from_the_learned_potential_A": [[-0.04, 0.75, 7.23], [-2.97, 2.34, 7.85], [-4.02, 1.05, 7.37], [-1.34, 1.63, 7.7], [-3.43, 3.83, 7.51], [-5.53, 6.88, 7.72], [-2.66, 6.31, 8.08], [-3.93, 7.31, 8.33], [-1.16, 6.42, 8.84], [-1.21, 1.58, 9.52], [-2.96, 4.72, 8.82], [-1.27, 4.86, 9.52], [-2.72, 2.3, 9.67], [-4.03, 7.73, 10.0], [-1.15, 7.7, 10.01], [-5.45, 2.43, 10.01], [-4.15, 4.97, 10.13], [-0.03, 4.11, 10.45], [-4.01, 1.61, 10.53], [-4.0, 6.41, 11.08], [-1.17, 7.4, 11.69], [-5.39, 6.51, 12.11], [-2.6, 6.5, 12.08], [-0.32, 3.87, 12.18], [-4.08, 1.69, 12.25], [-1.28, 1.16, 12.56], [-0.0, 2.3, 12.83], [-0.0, 5.22, 13.21], [-2.81, 1.35, 13.38], [-2.81, 6.17, 13.76], [-4.08, 5.03, 14.03], [-1.28, 5.56, 14.34], [-3.12, 7.74, 14.41], [-5.4, 2.66, 14.51], [-2.59, 2.63, 14.54], [-3.97, 3.56, 14.95], [-1.17, 2.56, 15.53], [-1.17, 5.5, 16.07], [-2.81, 0.22, 16.1], [-1.28, 1.03, 16.34], [-2.59, 6.32, 16.63], [-3.97, 3.87, 16.65], [-1.16, 3.87, 16.65], [-5.4, 6.32, 16.67], [-4.08, 1.03, 16.95], [-0.0, 0.22, 17.2], [-3.97, 5.5, 17.23], [-3.97, 2.56, 17.77], [-1.17, 3.56, 18.35], [-5.4, 2.63, 18.76], [-2.59, 2.66, 18.78], [-0.32, 0.0, 18.88], [-4.08, 5.56, 18.96], [-1.28, 5.03, 19.26], [-0.0, 6.17, 19.54], [-0.0, 1.35, 19.92], [-2.81, 5.22, 20.08], [-2.81, 2.3, 20.47], [-4.08, 1.16, 20.74], [-1.27, 1.69, 21.03], [-3.13, 3.88, 21.13], [-5.39, 6.5, 21.21], [-2.56, 6.49, 21.23], [-3.96, 7.4, 21.62], [-1.15, 6.41, 22.25], [-1.16, 1.64, 22.76], [-2.84, 4.11, 22.85], [-1.29, 4.92, 23.16], [-2.6, 2.45, 23.27], [-3.94, 7.73, 23.27], [-1.16, 0.01, 23.34], [-5.5, 2.36, 23.57], [-4.03, 4.9, 23.8], [-0.01, 4.11, 24.06], [-3.98, 1.61, 23.78], [-3.94, 6.48, 24.48], [-1.15, 7.41, 25.03], [-5.48, 6.34, 25.2], [-2.73, 6.92, 25.61], [-0.26, 3.76, 25.77], [-4.12, 1.68, 25.5], [-1.29, 1.12, 25.99], [-11.22, 2.16, 26.3], [-2.96, 0.78, 26.32], [-5.66, 0.75, 7.23], [-8.59, 2.34, 7.85], [-9.63, 1.05, 7.37], [-6.95, 1.63, 7.7], [-9.04, 3.83, 7.51], [-11.15, 6.88, 7.72], [-8.28, 6.31, 8.08], [-9.55, 7.31, 8.33], [-6.77, 6.42, 8.84], [-6.82, 1.58, 9.52], [-8.57, 4.72, 8.82], [-6.88, 4.86, 9.52], [-8.33, 2.3, 9.67], [-9.64, 7.73, 10.0], [-6.77, 7.7, 10.01], [-11.06, 2.43, 10.01], [-9.76, 4.97, 10.13], [-5.64, 4.11, 10.45], [-9.63, 1.61, 10.53], [-9.61, 6.41, 11.08], [-6.79, 7.4, 11.69], [-11.0, 6.51, 12.11], [-8.21, 6.5, 12.08], [-5.93, 3.87, 12.18], [-9.7, 1.69, 12.25], [-6.89, 1.16, 12.56], [-5.61, 2.3, 12.83], [-5.61, 5.22, 13.21], [-8.42, 1.35, 13.38], [-8.42, 6.17, 13.76], [-9.7, 5.03, 14.03], [-6.89, 5.56, 14.34], [-8.74, 7.74, 14.41], [-11.01, 2.66, 14.51], [-8.2, 2.63, 14.54], [-9.59, 3.56, 14.95], [-6.78, 2.56, 15.53], [-6.78, 5.5, 16.07], [-8.42, 0.22, 16.1], [-6.89, 1.03, 16.34], [-8.2, 6.32, 16.63], [-9.58, 3.87, 16.65], [-6.78, 3.87, 16.65], [-11.01, 6.32, 16.67], [-9.7, 1.03, 16.95], [-5.61, 0.22, 17.2], [-9.59, 5.5, 17.23], [-9.59, 2.56, 17.77], [-6.78, 3.56, 18.35], [-11.01, 2.63, 18.76], [-8.2, 2.66, 18.78], [-5.93, 0.0, 18.88], [-9.7, 5.56, 18.96], [-6.89, 5.03, 19.26], [-5.61, 6.17, 19.54], [-5.61, 1.35, 19.92], [-8.42, 5.22, 20.08], [-8.42, 2.3, 20.47], [-9.7, 1.16, 20.74], [-6.88, 1.72, 21.03], [-8.71, 3.88, 21.15], [-11.01, 6.51, 21.22], [-8.2, 6.51, 21.2], [-9.59, 7.42, 21.64], [-6.79, 6.42, 22.2], [-6.81, 1.64, 22.76], [-8.4, 4.11, 22.86], [-6.92, 4.99, 23.18], [-8.24, 2.45, 23.33], [-9.63, 7.74, 23.33], [-6.83, 0.01, 23.25], [-11.04, 2.49, 23.41], [-9.68, 4.89, 23.77], [-5.72, 4.74, 24.48], [-9.63, 1.63, 23.88], [-9.62, 6.46, 24.52], [-6.77, 7.34, 24.92], [-11.05, 6.48, 25.44], [-8.32, 6.86, 25.57], [-6.14, 3.83, 25.82], [-9.72, 1.58, 25.65], [-6.8, 1.06, 25.81], [-5.74, 2.31, 25.38], [-8.41, 0.71, 26.33], [-9.47, 3.03, 50.37], [-0.11, 3.03, 49.18], [-9.47, 4.97, 49.25], [-0.11, 4.97, 48.06], [-9.46, 3.03, 45.46], [-0.11, 3.02, 44.28], [-9.46, 4.96, 44.34], [-0.11, 4.96, 43.16], [-9.46, 3.03, 40.67], [-0.11, 3.02, 39.49], [-9.46, 4.96, 39.55], [-0.11, 4.96, 38.37], [-9.46, 3.03, 35.88], [-0.11, 3.02, 34.7], [-9.46, 4.96, 34.76], [-0.11, 4.96, 33.58], [-9.52, 3.18, 31.3], [-0.11, 3.02, 30.35], [-9.03, 4.76, 30.05], [-11.11, 5.25, 27.2], [-5.72, 3.03, 50.37], [-7.6, 3.03, 49.18], [-5.73, 4.97, 49.25], [-7.6, 4.97, 48.06], [-5.72, 3.03, 45.46], [-7.59, 3.02, 44.28], [-5.72, 4.96, 44.34], [-7.59, 4.96, 43.16], [-5.72, 3.03, 40.67], [-7.59, 3.02, 39.49], [-5.72, 4.96, 39.55], [-7.59, 4.96, 38.37], [-5.72, 3.03, 35.88], [-7.59, 3.02, 34.7], [-5.72, 4.96, 34.76], [-7.59, 4.96, 33.58], [-5.78, 3.21, 30.55], [-7.08, 2.97, 28.93], [-5.72, 5.14, 29.48], [-7.68, 4.89, 28.3], [-1.98, 3.03, 50.37], [-3.85, 3.03, 49.18], [-1.98, 4.97, 49.25], [-3.85, 4.97, 48.06], [-1.98, 3.03, 45.46], [-3.85, 3.02, 44.28], [-1.98, 4.96, 44.34], [-3.85, 4.96, 43.16], [-1.98, 3.03, 40.67], [-3.85, 3.02, 39.49], [-1.98, 4.96, 39.55], [-3.85, 4.96, 38.37], [-1.98, 3.03, 35.88], [-3.85, 3.02, 34.7], [-1.98, 4.96, 34.76], [-3.85, 4.96, 33.58], [-2.1, 3.16, 30.96], [-4.02, 2.97, 29.42], [-2.14, 4.89, 29.77], [-3.76, 4.97, 28.34], [-9.47, 6.9, 50.37], [-0.11, 6.9, 49.18], [-9.47, 1.09, 49.25], [-0.11, 1.09, 48.06], [-9.46, 6.9, 45.46], [-0.11, 6.9, 44.28], [-9.46, 1.09, 44.34], [-0.11, 1.09, 43.16], [-9.46, 6.9, 40.67], [-0.11, 6.9, 39.49], [-9.46, 1.09, 39.55], [-0.11, 1.09, 38.37], [-9.46, 6.9, 35.88], [-0.11, 6.9, 34.7], [-9.46, 1.09, 34.76], [-0.11, 1.09, 33.58], [-9.5, 6.66, 30.88], [-11.15, 7.29, 29.57], [-9.29, 1.56, 29.94], [-11.17, 1.53, 28.97], [-5.72, 6.9, 50.37], [-7.6, 6.9, 49.18], [-5.73, 1.09, 49.25], [-7.6, 1.09, 48.06], [-5.72, 6.9, 45.46], [-7.59, 6.9, 44.28], [-5.72, 1.09, 44.34], [-7.59, 1.09, 43.16], [-5.72, 6.9, 40.67], [-7.59, 6.9, 39.49], [-5.72, 1.09, 39.55], [-7.59, 1.09, 38.37], [-5.72, 6.9, 35.88], [-7.59, 6.9, 34.7], [-5.72, 1.09, 34.76], [-7.59, 1.09, 33.58], [-5.72, 6.85, 30.76], [-7.74, 7.03, 29.79], [-5.72, 0.81, 29.43], [-7.71, 1.05, 28.76], [-1.98, 6.9, 50.37], [-3.85, 6.9, 49.18], [-1.98, 1.09, 49.25], [-3.85, 1.09, 48.06], [-1.98, 6.9, 45.46], [-3.85, 6.9, 44.28], [-1.98, 1.09, 44.34], [-3.85, 1.09, 43.16], [-1.98, 6.9, 40.67], [-3.85, 6.9, 39.49], [-1.98, 1.09, 39.55], [-3.85, 1.09, 38.37], [-1.98, 6.9, 35.88], [-3.85, 6.9, 34.7], [-1.98, 1.09, 34.76], [-3.85, 1.09, 33.58], [-1.78, 6.76, 30.71], [-3.66, 6.98, 29.67], [-1.93, 1.35, 29.66], [-3.75, 1.05, 28.72]], "relaxed_positions_A": [[-0.04, 0.75, 7.23], [-2.97, 2.34, 7.85], [-4.02, 1.05, 7.37], [-1.34, 1.63, 7.7], [-3.43, 3.83, 7.51], [-5.53, 6.88, 7.72], [-2.66, 6.31, 8.08], [-3.93, 7.31, 8.33], [-1.16, 6.42, 8.84], [-1.21, 1.58, 9.52], [-2.96, 4.72, 8.82], [-1.27, 4.86, 9.52], [-2.72, 2.3, 9.67], [-4.03, 7.73, 10.0], [-1.15, 7.7, 10.01], [-5.45, 2.43, 10.01], [-4.15, 4.97, 10.13], [-0.03, 4.11, 10.45], [-4.01, 1.61, 10.53], [-4.0, 6.41, 11.08], [-1.17, 7.4, 11.69], [-5.39, 6.51, 12.11], [-2.6, 6.5, 12.08], [-0.32, 3.87, 12.18], [-4.08, 1.69, 12.25], [-1.28, 1.16, 12.56], [-0.0, 2.3, 12.83], [-0.0, 5.22, 13.21], [-2.81, 1.35, 13.38], [-2.81, 6.17, 13.76], [-4.08, 5.03, 14.03], [-1.28, 5.56, 14.34], [-3.12, 7.74, 14.41], [-5.4, 2.66, 14.51], [-2.59, 2.63, 14.54], [-3.97, 3.56, 14.95], [-1.17, 2.56, 15.53], [-1.17, 5.5, 16.07], [-2.81, 0.22, 16.1], [-1.28, 1.03, 16.34], [-2.59, 6.32, 16.63], [-3.97, 3.87, 16.65], [-1.16, 3.87, 16.65], [-5.4, 6.32, 16.67], [-4.08, 1.03, 16.95], [-0.0, 0.22, 17.2], [-3.97, 5.5, 17.23], [-3.97, 2.56, 17.77], [-1.17, 3.56, 18.35], [-5.4, 2.63, 18.76], [-2.59, 2.66, 18.78], [-0.32, 0.0, 18.88], [-4.08, 5.56, 18.96], [-1.28, 5.03, 19.26], [-0.0, 6.17, 19.54], [-0.0, 1.35, 19.92], [-2.81, 5.22, 20.08], [-2.81, 2.3, 20.47], [-4.08, 1.16, 20.74], [-1.27, 1.69, 21.03], [-3.12, 3.88, 21.14], [-5.39, 6.5, 21.21], [-2.57, 6.49, 21.23], [-3.97, 7.4, 21.62], [-1.16, 6.42, 22.25], [-1.16, 1.65, 22.76], [-2.84, 4.12, 22.85], [-1.29, 4.92, 23.16], [-2.59, 2.46, 23.29], [-3.93, 7.72, 23.28], [-1.15, 0.02, 23.33], [-5.49, 2.35, 23.59], [-4.03, 4.9, 23.81], [0.0, 4.11, 24.05], [-3.97, 1.6, 23.79], [-3.94, 6.48, 24.49], [-1.14, 7.43, 25.02], [-5.47, 6.34, 25.22], [-2.71, 6.93, 25.62], [-0.24, 3.77, 25.77], [-4.11, 1.66, 25.52], [-1.29, 1.13, 26.0], [-11.2, 2.18, 26.32], [-2.95, 0.77, 26.34], [-5.66, 0.75, 7.23], [-8.59, 2.34, 7.85], [-9.63, 1.05, 7.37], [-6.95, 1.63, 7.7], [-9.04, 3.83, 7.51], [-11.15, 6.88, 7.72], [-8.28, 6.31, 8.08], [-9.55, 7.31, 8.33], [-6.77, 6.42, 8.84], [-6.82, 1.58, 9.52], [-8.57, 4.72, 8.82], [-6.88, 4.86, 9.52], [-8.33, 2.3, 9.67], [-9.64, 7.73, 10.0], [-6.77, 7.7, 10.01], [-11.06, 2.43, 10.01], [-9.76, 4.97, 10.13], [-5.64, 4.11, 10.45], [-9.63, 1.61, 10.53], [-9.61, 6.41, 11.08], [-6.79, 7.4, 11.69], [-11.0, 6.51, 12.11], [-8.21, 6.5, 12.08], [-5.93, 3.87, 12.18], [-9.7, 1.69, 12.25], [-6.89, 1.16, 12.56], [-5.61, 2.3, 12.83], [-5.61, 5.22, 13.21], [-8.42, 1.35, 13.38], [-8.42, 6.17, 13.76], [-9.7, 5.03, 14.03], [-6.89, 5.56, 14.34], [-8.74, 7.74, 14.41], [-11.01, 2.66, 14.51], [-8.2, 2.63, 14.54], [-9.59, 3.56, 14.95], [-6.78, 2.56, 15.53], [-6.78, 5.5, 16.07], [-8.42, 0.22, 16.1], [-6.89, 1.03, 16.34], [-8.2, 6.32, 16.63], [-9.58, 3.87, 16.65], [-6.78, 3.87, 16.65], [-11.01, 6.32, 16.67], [-9.7, 1.03, 16.95], [-5.61, 0.22, 17.2], [-9.59, 5.5, 17.23], [-9.59, 2.56, 17.77], [-6.78, 3.56, 18.35], [-11.01, 2.63, 18.76], [-8.2, 2.66, 18.78], [-5.93, 0.0, 18.88], [-9.7, 5.56, 18.96], [-6.89, 5.03, 19.26], [-5.61, 6.17, 19.54], [-5.61, 1.35, 19.92], [-8.42, 5.22, 20.08], [-8.42, 2.3, 20.47], [-9.7, 1.16, 20.74], [-6.88, 1.72, 21.04], [-8.7, 3.88, 21.16], [-11.01, 6.51, 21.22], [-8.2, 6.51, 21.21], [-9.59, 7.42, 21.65], [-6.79, 6.42, 22.21], [-6.81, 1.64, 22.77], [-8.4, 4.12, 22.87], [-6.92, 5.0, 23.2], [-8.24, 2.45, 23.35], [-9.63, 7.74, 23.33], [-6.83, 0.01, 23.26], [-11.04, 2.49, 23.41], [-9.68, 4.89, 23.77], [-5.72, 4.74, 24.49], [-9.63, 1.62, 23.88], [-9.62, 6.46, 24.53], [-6.76, 7.34, 24.93], [-11.06, 6.5, 25.45], [-8.31, 6.87, 25.57], [-6.13, 3.83, 25.84], [-9.72, 1.58, 25.66], [-6.8, 1.06, 25.84], [-5.73, 2.31, 25.4], [-8.41, 0.7, 26.33], [-9.49, 3.05, 50.35], [-0.13, 3.05, 49.16], [-9.49, 4.99, 49.22], [-0.13, 4.99, 48.04], [-9.49, 3.05, 45.44], [-0.13, 3.05, 44.26], [-9.48, 4.99, 44.32], [-0.13, 4.98, 43.14], [-9.49, 3.05, 40.65], [-0.13, 3.05, 39.47], [-9.48, 4.99, 39.53], [-0.13, 4.98, 38.35], [-9.49, 3.05, 35.86], [-0.13, 3.05, 34.68], [-9.48, 4.99, 34.74], [-0.13, 4.98, 33.56], [-9.5, 3.19, 31.28], [-0.1, 3.05, 30.36], [-9.05, 4.76, 30.03], [-11.36, 5.3, 27.18], [-5.74, 3.05, 50.35], [-7.62, 3.05, 49.16], [-5.75, 4.99, 49.22], [-7.62, 4.99, 48.04], [-5.74, 3.05, 45.44], [-7.61, 3.05, 44.26], [-5.74, 4.99, 44.32], [-7.61, 4.98, 43.14], [-5.74, 3.05, 40.65], [-7.61, 3.05, 39.47], [-5.74, 4.99, 39.53], [-7.61, 4.98, 38.35], [-5.74, 3.05, 35.86], [-7.61, 3.05, 34.68], [-5.74, 4.99, 34.74], [-7.61, 4.98, 33.56], [-5.8, 3.24, 30.59], [-7.1, 2.96, 28.99], [-5.72, 5.15, 29.52], [-7.69, 4.88, 28.3], [-2.0, 3.05, 50.35], [-3.87, 3.05, 49.16], [-2.01, 4.99, 49.22], [-3.88, 4.99, 48.04], [-2.0, 3.05, 45.44], [-3.87, 3.05, 44.26], [-2.0, 4.99, 44.32], [-3.87, 4.98, 43.14], [-2.0, 3.05, 40.65], [-3.87, 3.05, 39.47], [-2.0, 4.99, 39.53], [-3.87, 4.98, 38.35], [-2.0, 3.05, 35.86], [-3.87, 3.05, 34.68], [-2.0, 4.99, 34.74], [-3.87, 4.98, 33.56], [-2.05, 3.13, 31.09], [-4.06, 2.96, 29.47], [-2.21, 4.87, 29.96], [-3.71, 4.97, 28.46], [-9.49, 6.92, 50.35], [-0.13, 6.92, 49.16], [-9.49, 1.12, 49.22], [-0.13, 1.12, 48.04], [-9.49, 6.92, 45.44], [-0.13, 6.92, 44.26], [-9.48, 1.11, 44.32], [-0.13, 1.11, 43.14], [-9.49, 6.92, 40.65], [-0.13, 6.92, 39.47], [-9.48, 1.11, 39.53], [-0.13, 1.11, 38.35], [-9.49, 6.92, 35.86], [-0.13, 6.92, 34.68], [-9.48, 1.11, 34.74], [-0.13, 1.11, 33.56], [-9.52, 6.65, 30.9], [-11.19, 7.29, 29.62], [-9.3, 1.55, 29.94], [-11.19, 1.53, 28.99], [-5.74, 6.92, 50.35], [-7.62, 6.92, 49.16], [-5.75, 1.12, 49.22], [-7.62, 1.12, 48.04], [-5.74, 6.92, 45.44], [-7.61, 6.92, 44.26], [-5.74, 1.11, 44.32], [-7.61, 1.11, 43.14], [-5.74, 6.92, 40.65], [-7.61, 6.92, 39.47], [-5.74, 1.11, 39.53], [-7.61, 1.11, 38.35], [-5.74, 6.92, 35.86], [-7.61, 6.92, 34.68], [-5.74, 1.11, 34.74], [-7.61, 1.11, 33.56], [-5.75, 6.88, 30.78], [-7.76, 7.04, 29.82], [-5.72, 0.75, 29.36], [-7.71, 1.04, 28.75], [-2.0, 6.92, 50.35], [-3.87, 6.92, 49.16], [-2.01, 1.12, 49.22], [-3.88, 1.12, 48.04], [-2.0, 6.92, 45.44], [-3.87, 6.92, 44.26], [-2.0, 1.11, 44.32], [-3.87, 1.11, 43.14], [-2.0, 6.92, 40.65], [-3.87, 6.92, 39.47], [-2.0, 1.11, 39.53], [-3.87, 1.11, 38.35], [-2.0, 6.92, 35.86], [-3.87, 6.92, 34.68], [-2.0, 1.11, 34.74], [-3.87, 1.11, 33.56], [-1.79, 6.77, 30.82], [-3.64, 7.0, 29.73], [-1.94, 1.39, 29.73], [-3.74, 1.05, 28.75]], "largest_force_eV_per_A": 0.063}, "notes_on_the_results": {"warnings": ["Alone, the slab of Si₃N₄ has states deep in its gap, as a face that isn't fully reconstructed does. Its bare levels, the dipole and the work may therefore be far from a real surface's, and so may the line-up where the crystals hardly bond.", "r²SCAN all but closes SnO's gap, so its edges are less sure.", "The joined cell has rearranged, moving an atom of Sn in SnO by 1.6 Å, and another search could end elsewhere.", "The crystals have begun to react or mix, and the values include that. These atoms have lost at least half of their shortest bonds to their own crystal, and are bonded to the other: 1 Sn of SnO (from O to N)."]}, "run_times": ["structure search with the learned potential PET-MAD and D3 (288 atoms): 1,437 s on 16 vCPUs (AMD EPYC).", "r²SCAN+rVV10 potentials and edges of a bulk crystal in our DFT code, 2 runs (4 to 28 atoms): 7 to 8 s each on 16 vCPUs (AMD EPYC, Intel Xeon).", "HSE06 band edges of a bulk crystal in our DFT code, 2 runs (4 to 28 atoms): 8 to 12 s each on 16 vCPUs (AMD EPYC).", "r²SCAN+rVV10 relaxation of a slab in our DFT code, 7 runs (120 to 288 atoms): 84 to 2,814 s each on 16 vCPUs (AMD EPYC).", "r²SCAN+rVV10 single point of a slab in our DFT code, 5 runs (120 to 288 atoms): 59 to 509 s each on 16 vCPUs (AMD EPYC, Intel Xeon)."]}